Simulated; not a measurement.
{"property": "how strain changes a point defect's energies", "host": "wurtzite GaN", "formula": "GaN", "defect": "Ca on a site of Ga paired with an interstitial F", "symbol": "Ca_Ga–F_i", "method": "Plane-wave PAW DFT, in a supercell of 300 sites with one k-point at Γ, Gaussian smearing of 0.01 eV and no symmetry, at 0 K and without vibrations, dispersion or spin–orbit coupling. Each charge starts from its own lowest site, structure and spin, which a search of many sites, rebonded shapes and random moves had found in r²SCAN and HSE06, without strain and with an older build. HSE06 relaxed the atoms to 0.005 eV/Å without strain, and to 0.01 at each strain of the series. DD-r²SCAN and r²SCAN each moved the atoms again, without strain. Each method has its own lattice and elastic constants, and its cutoff's middle is 510 eV in HSE06, 570 eV in DD-r²SCAN and 570 eV in r²SCAN. DD-r²SCAN is a dielectric-dependent global hybrid on r²SCAN, whose 18.4% of exact exchange is the inverse of r²SCAN's optical permittivity. G₀W₀ gives only the slope of the host's gap, on r²SCAN's orbitals and lattice and among 6×6×2 k-points, and warned that its gap or screening isn't converged. Each relaxed cell was searched for lower electronic states, with an open shell's net spin held. A strained one starts from the unstrained structure and magnetic order, so another form may come lower under strain. Dipoles come from the stress less the perfect supercell's, averaged over the defect's own symmetry. Charged formation energies have Kumagai and Oba's correction, with r²SCAN's static permittivity and its slope in the strain. Their dipoles take the band edge's own slope, in place of the program's estimated offset.", "known_error": "Against measurements, and as a share of their mean size, HSE06 missed the volumes of 12 dopants in Si, Ge, GaAs and diamond by 20% on average, the pressure shifts of 16 levels in Si, Ge, GaAs and InP by 19%, and the traceless dipoles of 6 defects in Si and diamond by 26%, with every clear sign right. Most of those levels' shifts are largely the band's own. No other host was checked, and so no oxide or nitride.", "definitions": "Strain and stress are positive in tension. The conventional cell's a lies along x and its b in the plane of x and y, and tensors are listed as xx, yy, zz, yz, xz and xy. The elastic dipole is minus the formation energy's slope in the strain, with the atoms' chemical potentials fixed. The relaxation volume is that energy's slope in the pressure, where 1 Å³ is 6.24 meV/GPa. It's the crystal's change of volume at a fixed number of sites. An atom's listed neighbours are only its nearest, and may leave out bonds that are over about a tenth longer. A charged defect's values depend on where its electrons go, and have the Fermi level tied to the valence band's top unless they name the conduction band. Where a strain splits either edge, dipoles and slopes take its mean, while the series takes the highest valence state and the lowest conduction one. Under biaxial strain the crystal is a film on the named plane with a free face, and under uniaxial stress a bar along the named direction with free sides, both by linear elasticity. Slopes are for the printed orientation under each equivalent plane or direction. The series takes at each sign the one that lowers the energy most, as if the defect could turn. Each charge is oriented and turned by itself, so the difference of two charges' printed slopes needn't be a level's. The values hold only for the printed form and its copies under the host's symmetry. Any form on an unlike site or along an unlike bond (basal instead of along c, or the reverse) wasn't strained, though it can lie close in energy and have slopes of the other sign.", "notes": ["By the search it can also take the charge 0 and +1, at which it wasn't strained."], "host_crystal": {"space_group": "P6_3mc", "a_b_c_Å": {"HSE06": [3.185, 3.185, 5.178], "DD-r²SCAN": [3.171, 3.171, 5.157], "r²SCAN": [3.184, 3.184, 5.184]}, "volume_per_atom_Å3": {"HSE06": 11.37, "DD-r²SCAN": 11.23, "r²SCAN": 11.38}, "bulk_modulus_GPa": {"HSE06": 199, "DD-r²SCAN": 209, "r²SCAN": 196}, "elastic_constants_in_HSE06_GPa": {"C11": 368, "C12": 134, "C13": 96, "C33": 402, "C44": 101, "C66": 117}, "band_gap_eV": {"HSE06": 3.22, "DD-r²SCAN": 3.81, "r²SCAN": 2.37}, "gap_under_pressure_meV_per_GPa": {"HSE06": 38.6, "DD-r²SCAN": 37.6, "r²SCAN": 35.7, "G₀W₀": 46.2}, "dipole_to_add_per_unit_charge_for_the_conduction_band_in_HSE06_eV": [5.9, 5.9, 11.2, 0.0, 0.0, 0.0]}, "states": [{"charge": -1, "net_spin_μB": 1, "structure_in_HSE06": {"point_group_within_0.04_Å": "1", "in_words": "One F lies between the sites, with 3 Ga at 2.00 to 2.19 Å, 1 Ca at 2.19 Å and 3 N at 2.25 to 2.36 Å. One Ca has 1 F at 2.19 Å, 4 N at 2.23 to 2.40 Å and 3 Ga at 3.09 to 3.18 Å, and lies 0.16 Å from a site of Ga, which in the perfect crystal has 4 neighbours at a mean 1.95 Å. One N has 3 Ga at 1.89 to 2.04 Å, 1 F at 2.25 Å and 1 Ca at 2.40 Å, and lies 0.58 Å from a site of N, which in the perfect crystal has 4 neighbours at a mean 1.95 Å. The host's other largest moves are N by 0.35 Å. The largest moments, in μB, are 0.68 on N.", "nearest_atoms_Å": ["Ca 0.71 0.88 0.71", "N -1.36 -0.16 0.08", "F 0.64 -0.72 -0.79", "Ga -2.56 1.05 0.89", "Ga -0.86 -1.92 0.82", "Ga -0.86 0.00 -1.89", "Ga 2.38 0.03 -1.75", "Ga 0.76 -2.69 -1.74", "N 0.77 3.02 0.10", "N 0.76 0.96 2.96", "N 2.69 -0.04 0.16", "N 0.78 -2.82 0.25", "Ga 2.41 -1.81 0.81"]}, "Bader_charges_and_volumes_in_HSE06": "F -0.85 e and 8.4 Å³; Ca +1.48 e and 11.3 Å³; N -1.28 e and 12.9 Å³; the perfect host's Ga +1.69 e and 9.1 Å³; the perfect host's N -1.69 e and 13.7 Å³", "elastic_dipole_eV": {"HSE06": [21.9, 23.7, 21.7, -1.0, 1.2, 0.7], "DD-r²SCAN": [22.7, 24.5, 22.4, -1.0, 1.3, 0.8], "r²SCAN": [21.4, 22.8, 21.0, -1.0, 1.1, 0.6]}, "relaxation_volume_Å3": {"HSE06": 18.1, "DD-r²SCAN": 17.8, "r²SCAN": 17.7}, "relaxation_volume_with_the_Fermi_level_at_the_conduction_band_Å3": {"HSE06": 11.9, "DD-r²SCAN": 11.8, "r²SCAN": 12.0}, "slopes_of_the_formation_energy": {"meV_per_%_of_biaxial_strain": {"(0 0 1)": {"HSE06": -352, "DD-r²SCAN": -362, "r²SCAN": -343}}, "meV_per_%_of_strain_under_uniaxial_stress": {"[1 0 0]": {"HSE06": -107, "DD-r²SCAN": -110, "r²SCAN": -107}, "[1 1 0]": {"HSE06": -134, "DD-r²SCAN": -137, "r²SCAN": -128}, "[0 1 0]": {"HSE06": -117, "DD-r²SCAN": -119, "r²SCAN": -113}}}}, {"charge": -2, "net_spin_μB": 0, "structure_in_HSE06": {"point_group_within_0.1_Å": "m", "in_words": "One Ca has 1 F at 2.06 Å and 4 N at 2.23 to 2.35 Å, and lies on a site of Ga, which in the perfect crystal has 4 neighbours at a mean 1.95 Å. One F lies between the sites, with 2 Ga at 1.99 Å, 1 Ca at 2.06 Å and 2 N at 2.33 Å. The host's other largest moves are N by 0.36 Å, N by 0.35 Å, N by 0.35 Å and N by 0.31 Å.", "nearest_atoms_Å": ["Ca -0.81 0.47 -0.42", "F 0.81 -0.47 0.42", "Ga 0.83 -2.31 -0.33", "Ga 2.42 0.43 -0.33", "N -2.66 1.53 -1.09", "N -0.81 -1.71 -1.11", "N 1.08 1.55 -1.11", "N 0.84 -2.43 1.70", "N 2.52 0.49 1.70", "N -0.83 0.48 1.92"]}, "Bader_charges_and_volumes_in_HSE06": "Ca +1.49 e and 11.0 Å³; F -0.86 e and 8.5 Å³", "elastic_dipole_eV": {"HSE06": [24.3, 23.0, 24.8, -0.5, 0.9, -1.1], "DD-r²SCAN": [25.1, 23.7, 25.5, -0.6, 1.0, -1.2], "r²SCAN": [23.4, 22.1, 24.3, -0.5, 0.9, -1.2]}, "relaxation_volume_Å3": {"HSE06": 19.4, "DD-r²SCAN": 19.0, "r²SCAN": 19.0}, "relaxation_volume_with_the_Fermi_level_at_the_conduction_band_Å3": {"HSE06": 7.0, "DD-r²SCAN": 7.0, "r²SCAN": 7.6}, "slopes_of_the_formation_energy": {"meV_per_%_of_biaxial_strain": {"(0 0 1)": {"HSE06": -354, "DD-r²SCAN": -364, "r²SCAN": -341}}, "meV_per_%_of_strain_under_uniaxial_stress": {"[1 0 0], [0 1 0]": {"HSE06": -129, "DD-r²SCAN": -132, "r²SCAN": -124}, "[1 1 0]": {"HSE06": -103, "DD-r²SCAN": -104, "r²SCAN": -98}}}}], "levels": [{"transition": "(-1/-2)", "above_the_valence_band_eV": {"HSE06": 1.34, "DD-r²SCAN": 1.64, "r²SCAN": 0.91}, "growth_of_its_distance_from_the_valence_band_meV_per_GPa": {"HSE06": 8, "DD-r²SCAN": 8, "r²SCAN": 8}, "growth_of_its_distance_from_the_conduction_band_meV_per_GPa": {"HSE06": 30, "DD-r²SCAN": 30, "r²SCAN": 28}}], "agreement_of_the_methods": "Each of the defect's volumes and slopes has 3 methods. Of the 13 that aren't close to zero, they agree on every sign, and their range is a median 5% of the largest size. They agree on the order of the charges' volumes.", "series_in_HSE06": {"hydrostatic_pressure": {"volume_change_%": [-1.5, 0.0, 1.5], "pressure_GPa": [3.09, 0.0, -2.88], "band_gap_eV": [3.341, 3.225, 3.11], "charge_-1": {"change_in_formation_energy_meV": [340, 0, -333], "mean_distance_from_F_to_its_3_nearest_Ga_Å": [2.098, 2.106, 2.114], "mean_distance_from_Ca_to_its_1_nearest_F_Å": [2.181, 2.191, 2.201]}, "charge_-2": {"change_in_formation_energy_meV": [363, 0, -357], "mean_distance_from_Ca_to_its_1_nearest_F_Å": [2.059, 2.064, 2.069], "mean_distance_from_F_to_its_2_nearest_Ga_Å": [1.986, 1.99, 1.995]}, "(-1/-2)_above_the_valence_band_eV": [1.362, 1.315]}, "biaxial_strain_on_(0 0 1)": {"strain_%": [-2.0, -1.0, 0.0, 1.0, 2.0], "stress_GPa": [-9.77, -4.71, 0.0, 4.37, 8.4], "volume_change_per_unit_strain": 1.52, "band_gap_eV": [3.321, 3.282, 3.225, 3.094, 2.944], "rise_of_the_valence_top_beyond_its_mean_slope_meV": [15, 4, 0, 62, 137], "charge_-1": {"change_in_formation_energy_meV": [681, 347, 0, -416, -847], "mean_distance_from_F_to_its_3_nearest_Ga_Å": [2.072, 2.089, 2.106, 2.125, 2.145], "mean_distance_from_Ca_to_its_1_nearest_F_Å": [2.192, 2.192, 2.191, 2.191, 2.191]}, "charge_-2": {"change_in_formation_energy_meV": [673, 345, 0, -478, -982], "mean_distance_from_Ca_to_its_1_nearest_F_Å": [2.047, 2.055, 2.064, 2.073, 2.082], "mean_distance_from_F_to_its_2_nearest_Ga_Å": [1.963, 1.977, 1.99, 2.004, 2.018]}}, "uniaxial_stress_along_[1 0 0]_unless_another_is_named": {"strain_%": [-1.0, 0.0, 1.0], "stress_GPa": [-3.15, 0.0, 3.02], "volume_change_per_unit_strain": 0.52, "band_gap_eV": [3.206, 3.225, 3.166], "rise_of_the_valence_top_beyond_its_mean_slope_meV": [39, 0, 36], "charge_-1": {"direction": ["[1 0 0]", null, "[1 1 0]"], "change_in_formation_energy_meV": [67, 0, -173], "mean_distance_from_F_to_its_3_nearest_Ga_Å": [2.105, 2.106, 2.115], "mean_distance_from_Ca_to_its_1_nearest_F_Å": [2.198, 2.191, 2.194]}, "charge_-2": {"direction": ["[1 1 0]", null, "[1 0 0]"], "change_in_formation_energy_meV": [24, 0, -202], "mean_distance_from_Ca_to_its_1_nearest_F_Å": [2.064, 2.064, 2.068], "mean_distance_from_F_to_its_2_nearest_Ga_Å": [1.984, 1.99, 1.994]}}}, "run_times": ["HSE06 relaxation and search for lower states of the perfect supercell, in the DFT code (300 atoms): 44 s on one H100.", "HSE06 relaxation and search for lower states, in the DFT code, 2 runs (301 atoms): 49 to 52 s each on one H100.", "HSE06 relaxations and searches for lower states under strain of the perfect supercell, in the DFT code, 4 runs (300 atoms): 83 to 145 s each on one H200.", "HSE06 relaxations and searches for lower states under strain, in the DFT code, 2 runs (301 atoms): 333 to 354 s each on one H100.", "DD-r²SCAN relaxation and search for lower states of the perfect supercell, in the DFT code (300 atoms): 58 s on one H200.", "DD-r²SCAN relaxation and search for lower states, in the DFT code, 2 runs (301 atoms): 65 to 69 s each on one H100.", "r²SCAN relaxation and search for lower states of the perfect supercell, in the DFT code (300 atoms): 103 s on 32 vCPUs (AMD EPYC).", "r²SCAN relaxation and search for lower states, in the DFT code, 2 runs (301 atoms): 161 to 287 s each on 32 vCPUs (AMD EPYC 9755, Intel Xeon 6975P-C)."]}